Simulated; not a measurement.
{"formula": "TaNb3Zn8", "space_group": "P3m1", "property": "plasma frequency and Fermi velocity", "method": {"name": "r²SCAN", "program": "The DFT code and BoltzTraP2 26.3.1", "known_error": "In our tests on 28 metals, its plasma frequencies missed the measured ones by 13% in the median and were mostly too high, most of all in the magnets Fe and FeSn, at 1.7 and 2.6 times the measured."}, "notes": ["BoltzTraP2 interpolated the bands from 147 irreducible k-points. The sums over the Fermi surface are at 300 K, without spin–orbit coupling. The plasma frequency is Drude's, unscreened. All electrons are taken to have one mean free path λ, which isn't calculated. Correlations that make electrons heavier are left out."], "structure": {"cell": {"a": 5.026, "c": 8.058}, "sites": [["Ta", "1a", 0, 0, 0], ["Nb", "1a", 0, 0, 0.3626], ["Nb", "1b", "1/3", "2/3", 0.4999], ["Nb", "1b", "1/3", "2/3", 0.8628], ["Zn", "1c", "2/3", "1/3", 0.4311], ["Zn", "1c", "2/3", "1/3", 0.9313], ["Zn", "3d", 0.4942, 0.5058, 0.1809], ["Zn", "3d", 0.8392, 0.1608, 0.6815]], "relaxed_in": "r²SCAN", "starting_structure": "a guess, made by putting other elements into another crystal's structure, and relaxing or resizing it with learned potentials"}, "values": {"plasma_frequency_eV": 2.37, "rms_fermi_velocity_1e5_m_per_s": 2.8, "resistivity_times_mean_free_path_1e-16_ohm_m2": 31.8, "lowest_plasma_frequency_eV": 2.23, "highest_plasma_frequency_eV": 2.63, "resistivity_times_mean_free_path_along_best_axis_1e-16_ohm_m2": 29.9, "resistivity_times_mean_free_path_along_worst_axis_1e-16_ohm_m2": 32.9}, "ground_state": {"method": "r²SCAN", "program": "dft", "energy_above_hull_meV_per_atom": 3, "magnetic_order": "none"}, "notes_on_the_results": {"notes": ["The plasma frequency is 2.23 eV in the ab plane and 2.63 along c, with a root mean square of 2.37. On their own k-mesh, these sums have 0.40 states per eV and atom at the Fermi level.", "The resistivity times λ is 32.9 × 10⁻¹⁶ Ω m² in the ab plane and 29.9 along c, with a harmonic mean of 31.8."]}, "run_times": {"this_property": ["r²SCAN single point with band energies (12 atoms, 288 k-points, bands at 54 k-points): 22 s on 4 vCPUs (AMD EPYC).", "r²SCAN single point with band energies, 2 runs (12 atoms, 288 k-points): 16 s (bands at 147 k-points) and 36 s (bands at 320 k-points) on 16 vCPUs (AMD EPYC).", "BoltzTraP2, band interpolation and Boltzmann transport, 2 runs (12 atoms): 4 s (10 bands, 54 irreducible k-points) and 5 s (9 bands, 147 irreducible k-points) on 4 vCPUs (AMD EPYC).", "Together these used 16 vCPU-minutes."]}}